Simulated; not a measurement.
{"formula": "CaBi2O6", "space_group": "P4_2/mnm", "property": "orbital make-up of the electronic states", "method": {"name": "r²SCAN, with Löwdin's projections of the states", "program": "our DFT code", "known_error": "In our tests on 61 crystals, our DFT code and VASP agreed within 0.05 eV on a centre and 1 point on a share nine times in ten, but another choice of orbitals often changes a share by 10 to 60% of itself, and typically moves a centre by 0.1 eV, or by 0.3 for an early metal's d and 0.7 for a metal's p."}, "notes": ["Our DFT code projects the states on free atoms' orbitals, made orthogonal by Löwdin's method, and our own script averages over energy, so counts and shares are approximate.", "A shell's centre is the mean energy of the middle 80% of its filled states, over all its element's atoms, and its marks are the means around their 10% and 90% points. Its count includes its share of the bonds, so a formally empty shell has one too.", "What a shell has below the lowest energy that is counted, as in the 2s bands of N, O and F, is left out, so its count can be short.", "Energies are from the valence-band top, and states are counted down to −12 eV, or −17 for Bi 6s. A shell may have gaps between its marks, so its centre is a mean and needn't be a level. Weight in a distant band can pull a mark far out, and the centre too.", "The shares of the highest filled and the lowest empty state are means over any states that are degenerate with them. Those within 0.3 eV can differ, since a flatter band nearby can outweigh that state.", "The rest of the states lies in shells that aren't named, such as most elements' outer s, or in no orbital, as between the atoms. Most metals' empty p shells aren't projected on, so their neighbours' counts and shares take in part of that weight.", "The empty d shell of Ca is projected on for the shares, and not for the counts.", "The d shell of Ca is wide enough to take in part of the neighbours' states, so its weight in the filled states can be too high.", "These states are calculated without spin–orbit coupling, which would split Bi 6p.", "The remaining notes are on the crystal's structure and ground state.", "The ground state's two gaps alone don't show whether spin–orbit coupling has inverted the bands."], "caution": "The crystal's structure or ground state is in some doubt; see the notes after the results.", "values": {"filled_shells": {"Bi 6s": {"electrons_per_atom": 1.0, "centre_eV": -8.86, "lower_mark_eV": -10.2, "upper_mark_eV": -7.0}, "Bi 6p": {"electrons_per_atom": 1.1, "centre_eV": -3.93, "lower_mark_eV": -5.2, "upper_mark_eV": -2.5}, "O 2p": {"electrons_per_atom": 5.0, "centre_eV": -1.93, "lower_mark_eV": -5.0, "upper_mark_eV": -0.6}}, "shares_within_0.3_eV_of_the_valence_band_top_percent": {"O 2p": 99, "the rest": 1}, "shares_within_0.3_eV_of_the_conduction_band_bottom_percent": {"O 2p": 60, "Bi 6s": 22, "the rest": 18}, "shares_of_the_highest_filled_state_percent": {"O 2p": 100}, "shares_of_the_lowest_empty_state_percent": {"O 2p": 56, "Bi 6s": 22, "the rest": 22}}, "structure": {"cell": {"a": 5.013, "c": 10.111}, "sites": [["Ca", "2a", 0, 0, 0], ["Bi", "4e", 0, 0, 0.3328], ["O", "4f", 0.3178, 0.3178, 0], ["O", "8j", 0.2979, 0.2979, 0.3214]], "relaxed_in": "r²SCAN", "starting_structure": "a guess, made by putting other elements into another crystal's structure, and relaxing or resizing it with learned potentials"}, "ground_state": {"method": "r²SCAN", "program": "our DFT code", "energy_above_hull_meV_per_atom": 55, "magnetic_order": "none"}, "notes_on_the_results": {"notes": ["The remaining notes are on the crystal's structure and ground state.", "Another structure of this formula, one built by analogy with a form of SrBi₂O₆, in space group P-31m, lies 27 meV per atom below the crystal.", "In r²SCAN, a gap as narrow as this crystal's is often half the real one, or less."]}, "run_times": {"this_property": ["Our DFT code, r²SCAN single point with density of states, 2 runs (18 atoms, 196 k-points, 726-point k-mesh for the density of states): 16 to 19 s each on 16 vCPUs (AMD EPYC).", "Of these, the runs added for the analysis of the shells (methods run: r²SCAN) used 5.1 vCPU-minutes.", "Of these, the runs added for the analysis of the band edges (methods run: r²SCAN) used 4.3 vCPU-minutes.", "A calculation may also rest on runs that weren't added for it."]}}